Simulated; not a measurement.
{"formula": "UO(P2O7)", "space_group": "C2/m", "property": "Bader charges", "method": {"name": "r²SCAN+rVV10, with Bader's analysis of the density", "program": "our DFT code", "known_error": "In our tests on over 100 crystals, our DFT code's and VASP's mean charges of an element differed by 0.01 e in the median, and by about 0.3 e at most, in perchlorates, where our DFT code's match a calculation with all the electrons."}, "notes": ["Sites are numbered by element in the order of the structure's list, and are given only where an element's atoms differ by 0.05 e or more.", "A Bader charge is not an oxidation state: in a salt it's usually smaller, and in an alloy it also counts how the atoms share the space.", "Our own script averages the atoms' charges, and gives any maximum of the density on a bond between two like atoms of a non-metal or metalloid to those atoms.", "The values leave out spin–orbit coupling.", "The remaining notes are on the crystal's structure and ground state.", "Where empty 5f levels set the gap, that in r²SCAN+rVV10 can be far narrower than a hybrid functional's, and we haven't tested it against measurement.", "With spin–orbit coupling a gap in r²SCAN+rVV10 is usually too narrow, so it needn't be nearer the real one than the gap without."], "structure": {"cell": {"a": 15.007, "b": 5.751, "c": 7.148, "beta": 102.56}, "sites": [["U", "4i", 0.1059, 0, 0.2846], ["P", "4i", 0.3386, 0, 0.9662], ["P", "4i", 0.3533, 0, 0.3912], ["O", "4i", -0.0154, 0, 0.23], ["O", "4i", 0.247, 0, 0.3573], ["O", "4i", 0.2385, 0, 0.9147], ["O", "4i", 0.3811, 0, 0.1944], ["O", "8j", 0.1131, 0.2874, 0.0995], ["O", "8j", 0.1101, 0.2805, 0.504]], "relaxed_in": "r²SCAN+rVV10", "starting_structure": "a guess, made by putting other elements into another crystal's structure, and relaxing or resizing it with learned potentials"}, "values": {"mean_charges_e": {"U": 3.17, "P": 3.89, "O": -1.37}, "charges_of_unlike_sites_e": {"O1": -0.78, "O2": -1.38, "O3": -1.5, "O4": -1.59, "O5": -1.39, "O6": -1.45}, "mean_basin_volumes_Å3": {"U": 14.7, "P": 2.9, "O": 16.3}}, "ground_state": {"method": "r²SCAN+rVV10", "program": "our DFT code", "energy_above_hull_meV_per_atom": 9, "magnetic_order": "none"}, "run_times": {"this_property": ["Our DFT code, r²SCAN+rVV10 single point with Bader charges (22 atoms, 162 k-points): 33 s on 16 vCPUs (Intel Xeon)."]}}